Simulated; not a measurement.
{"material": "amorphous Si₈₃Y₁₁Al₆ oxide", "family": "silicate, aluminate and oxynitride glasses", "design": {"Al": 6, "Mg": 0, "Sr": 0, "La": 0, "Y": 11, "Sc": 0, "Ta": 0, "Ti": 0, "nitrogen": 0}, "nominal_atomic_percent": {"Si": 28.47, "Y": 3.77, "Al": 2.06, "O": 65.69}, "method": "One small cell of this glass, which a learned potential quenched from the melt. r²SCAN in the DFT code relaxed the atoms without spin, in a cell whose volume the potential had set, and HSE06 was run on the result. A gap lies between a cell's highest filled and lowest empty levels at Γ, so tail and defect states count. The formation energy is from the elements' crystals and O₂ and N₂ molecules, with no correction. The quench is many orders of magnitude faster than any real melt's, and the glass has no hydrogen or pores, so a deposited film may be denser or lighter. This composition may crystallise or unmix when it is really melted.", "check_against_measurements": "None of these values has been checked against measurements.", "atoms_in_the_cell": {"Al": 3, "O": 53, "Si": 22, "Y": 3}, "shows_crystalline_order": false, "formation_energy_ev_per_atom": -2.995, "r2scan_gap_ev": 4.658, "hse06_gap_ev": 5.77, "relaxation": {"converged": true, "steps": 7, "energy_change_ev": -0.143, "largest_force_left_ev_per_angstrom": 0.031}, "structure_from_the_learned_potential": {"cubic_cell_side_angstrom": 10.608, "positions_angstrom": {"Al": [[7.161, 7.236, 3.834], [6.541, 2.285, 4.008], [8.012, 6.644, 6.962]], "O": [[9.802, 9.937, 3.562], [4.712, 10.362, 6.269], [7.561, 8.911, 3.469], [5.322, 9.442, 8.716], [7.496, 3.664, 3.411], [10.046, 4.248, 2.615], [7.828, 5.22, 7.921], [10.428, 9.104, 7.549], [1.377, 6.027, 3.301], [3.514, 10.33, 1.615], [3.071, 6.654, 5.239], [10.017, 3.91, 7.354], [7.66, 0.952, 4.428], [5.369, 1.125, 3.023], [3.917, 0.985, 8.451], [2.964, 8.163, 3.064], [0.976, 9.012, 1.537], [3.947, 2.285, 1.212], [8.453, 6.282, 2.927], [1.266, 4.722, 5.688], [0.229, 6.135, 1.011], [7.28, 7.929, 7.848], [9.282, 4.792, 4.997], [9.698, 4.715, 9.78], [2.37, 3.035, 8.717], [4.244, 4.662, 9.683], [3.998, 6.451, 1.074], [1.868, 4.044, 1.554], [5.594, 6.712, 3.315], [3.273, 5.198, 7.376], [7.943, 8.822, 0.652], [6.541, 0.981, 7.829], [7.437, 6.774, 5.411], [6.002, 5.177, 1.045], [5.172, 2.729, 5.028], [8.114, 0.416, 9.889], [0.428, 0.165, 5.709], [1.707, 5.384, 9.527], [1.901, 7.478, 7.474], [1.869, 10.42, 3.594], [4.617, 7.435, 7.245], [10.044, 6.53, 6.813], [2.773, 2.088, 6.311], [8.13, 0.412, 1.935], [1.265, 0.719, 8.088], [8.143, 2.783, 8.873], [9.22, 0.799, 7.554], [2.706, 2.571, 3.598], [4.1, 4.518, 2.891], [5.597, 6.957, 9.58], [10.538, 7.22, 9.292], [0.923, 8.256, 4.698], [5.876, 0.26, 0.603]], "Si": [[3.224, 6.779, 6.871], [3.155, 3.287, 2.239], [4.978, 5.759, 2.227], [10.387, 4.908, 6.136], [4.707, 0.845, 1.552], [8.714, 4.717, 3.476], [0.241, 5.798, 10.01], [5.76, 7.953, 8.322], [2.087, 7.261, 4.068], [2.575, 1.671, 7.857], [2.321, 9.454, 2.268], [8.858, 4.15, 8.482], [4.999, 5.827, 10.51], [7.978, 1.222, 8.516], [0.313, 7.611, 7.763], [0.013, 0.084, 7.281], [0.746, 5.052, 2.165], [5.143, 0.141, 7.76], [2.882, 4.53, 8.857], [0.565, 9.849, 4.422], [7.455, 10.359, 0.586], [8.179, 10.411, 3.454]], "Y": [[9.578, 8.115, 1.758], [3.301, 4.014, 5.251], [3.83, 0.907, 4.733]]}}, "structure_relaxed_by_dft": {"cubic_cell_side_angstrom": 10.608, "positions_angstrom": {"Al": [[7.135, 7.227, 3.86], [6.567, 2.296, 4.012], [7.966, 6.633, 6.971]], "O": [[9.772, 9.916, 3.567], [4.73, 10.376, 6.285], [7.549, 8.893, 3.449], [5.314, 9.457, 8.743], [7.51, 3.687, 3.424], [10.081, 4.271, 2.664], [7.855, 5.236, 7.97], [10.438, 9.103, 7.605], [1.42, 6.056, 3.278], [3.514, 10.358, 1.672], [3.079, 6.69, 5.23], [10.059, 3.93, 7.374], [7.656, 0.941, 4.447], [5.403, 1.163, 2.993], [3.913, 0.996, 8.459], [2.984, 8.21, 3.089], [0.963, 9.018, 1.563], [3.945, 2.285, 1.181], [8.458, 6.298, 2.963], [1.274, 4.755, 5.667], [0.266, 6.122, 1.004], [7.254, 7.947, 7.833], [9.259, 4.787, 5.036], [9.724, 4.676, 9.807], [2.359, 3.047, 8.664], [4.253, 4.635, 9.671], [3.987, 6.41, 1.056], [1.89, 4.05, 1.562], [5.6, 6.672, 3.28], [3.299, 5.207, 7.358], [7.917, 8.813, 0.616], [6.537, 0.99, 7.84], [7.338, 6.718, 5.435], [6.014, 5.178, 1.0], [5.19, 2.714, 5.033], [8.125, 0.422, 9.901], [0.387, 0.136, 5.722], [1.725, 5.389, 9.498], [1.884, 7.465, 7.461], [1.841, 10.431, 3.615], [4.598, 7.474, 7.233], [10.015, 6.547, 6.8], [2.791, 2.064, 6.286], [8.098, 0.389, 1.942], [1.265, 0.732, 8.072], [8.152, 2.786, 8.861], [9.212, 0.789, 7.561], [2.721, 2.568, 3.59], [4.141, 4.484, 2.868], [5.564, 6.962, 9.57], [10.527, 7.183, 9.285], [0.897, 8.257, 4.677], [5.86, 0.241, 0.581]], "Si": [[3.222, 6.787, 6.861], [3.172, 3.272, 2.227], [4.991, 5.73, 2.191], [10.403, 4.917, 6.14], [4.723, 0.86, 1.546], [8.73, 4.731, 3.499], [0.256, 5.775, 10.011], [5.745, 7.971, 8.321], [2.091, 7.293, 4.067], [2.584, 1.67, 7.839], [2.301, 9.481, 2.287], [8.887, 4.15, 8.492], [4.991, 5.818, 10.489], [7.973, 1.223, 8.523], [0.298, 7.594, 7.759], [0.006, 0.079, 7.297], [0.778, 5.058, 2.174], [5.141, 0.149, 7.782], [2.899, 4.526, 8.825], [0.537, 9.855, 4.417], [7.444, 10.358, 0.583], [8.148, 10.405, 3.462]], "Y": [[9.512, 8.127, 1.784], [3.323, 3.975, 5.229], [3.892, 0.883, 4.719]]}}, "run_times": ["a learned potential's quench at 7 K/ps in LAMMPS, 4 melts to a run, 4 runs (400 to 402 atoms): 3,350 to 5,292 s each on 4 vCPUs (AMD EPYC, Intel Xeon).", "a learned potential's quench of 6 small cells in LAMMPS (79 atoms): 256 s on 4 vCPUs (AMD EPYC).", "r²SCAN relaxation, 6 runs (79 to 81 atoms): 33 to 107 s each on 16 vCPUs (AMD EPYC).", "r²SCAN single point, 6 runs (79 to 81 atoms): 7 to 21 s each on 16 vCPUs (AMD EPYC, Intel Xeon).", "HSE06 single point, 6 runs (79 to 81 atoms): 12 to 33 s each on 16 vCPUs (AMD EPYC, Intel Xeon)."]}